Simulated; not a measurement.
{"material": "epitaxial SrZr₀.₇₅Ti₀.₂₅O₃ on Ge(001), with 4 added O atoms", "what": "A dielectric film's permittivity, and the inverse capacitance of its ideal interface, calculated in r²SCAN+rVV10", "check_against_measurements": "Neither the interface capacitance nor the permittivity was checked against measurements on such a channel. On six capacitors the same method's interface capacitance failed its check, doing worse than guessing. So it is only this model interface's, and shouldn't be taken for a real device's.", "starting_cell": "A slab has 20 Å of the channel, at r²SCAN's lattice from VASP, under 16 Å of the insulator, in a cell of 65 Å² with vacuum on both sides. Hydrogen closes the channel's back, and one of its deep planes is held. An ordered cell stands in for SrZr₀.₇₅Ti₀.₂₅O₃. The film's crystal is of the Pnma type, strained in the plane by -1.0%. The channel's top atoms form rows of dimers, with half a layer of Sr in their troughs, and the film begins and ends with a plane of its alkaline-earth oxide. The interface has no added oxygen, or one O on each atom of a dimer (four a cell), or one within each dimer too (six). Each was started at three shifts. r²SCAN in our DFT code (PAW, 500 eV) relaxed 9 slabs, to 0.04 eV/Å. The lowest sound one with each amount of oxygen is kept. The thin film has 8 Zr and 4 Ti atoms, and only the bulk that gives its edges has the named shares. This one is 0.3 eV above the lowest that was kept, in r²SCAN, with oxygen priced where Ge and quartz-like GeO₂ coexist. The runs that made it aren't among those below.", "relaxation": "r²SCAN+rVV10 in our DFT code relaxed that cell again, to 0.01 eV/Å, on r²SCAN's lattice, at which it leaves the channel in slight tension (about 0.6% in Ge), with no spin and with only its lowest 3 Å held. No atom moved more than 0.38 Å. It wasn't searched for unstable modes.", "warnings": ["The channel is only about 2 to 3 nm thick, so it is a quantum well and not a wafer's inversion layer. The inverse capacitance includes the carriers' depth in it, and so depends on its thickness, on their sign and density, and on whether the interface holds them. In many such cells they spread through the whole well.", "The k-mesh is too coarse to resolve the subbands away from Γ, or any other valleys, and there is no spin–orbit coupling. Neither effect was tested."], "definitions": "The permittivity is along the film's normal. For a film of thickness t, 1/C per area is t/(ε ε₀) plus this one interface's inverse capacitance, and a capacitor's other interface adds its own. t counts from an arbitrary plane between the two sides, at the height 27.78 Å in the structure below, and each Å by which that plane is moved into the film adds 11.29/ε m²/F. A negative value only means that the film acts thinner than t. The added oxide thickness is the same quantity in Å of SiO₂. The channel's quantum capacitance is left out, and is a further term in series, which can be far larger.", "with_relaxed_ions": {"method": "r²SCAN+rVV10, on 3×3 k-points with 0.026 eV of Fermi–Dirac smearing. A charged sheet over the film draws in 3×10¹² holes per cm², and the values come from a straight line through the potential's change in the film. The ions relax in its field, at 0 K, with the film free along its normal and in shear but clamped in its plane. Constant forces cancel those that the first relaxation left.", "program": "Our DFT code (PAW, 500 eV)", "known_error": "The inverse capacitance depends on the model by several m²/F. Two of CaF₂ on Si(111), with 20 and 30 Å of Si, differ by 3.2. Four of SiO₂ on Si(001), with different bonding, were nearly 5 apart in a trial, which missed our bar of 2.9. The permittivity's error is unknown here. In thicker, unstrained crystalline films on metals it was a median of 4% from measurements, but four of five above 30 were 18 to 110% too high.", "warnings": ["Some of these results are doubtful; see the notes after them."], "why_null": "The film is too thin or uneven for one permittivity, which varies by 23% in its middle.", "errors_from_the_lines_bend_and_any_leak_alone": {"permittivity": 10.0, "inverse_capacitance_m2_per_F": 0.4}, "static_permittivity": null, "inverse_interface_capacitance_m2_per_F": 8.7, "added_oxide_thickness_A": 3.0, "notes_on_the_results": {"warnings": ["The gate stack's results may be inaccurate because the permittivity varies by 23.0% near the middle of the film. Use a thicker film of one material.", "So high a permittivity rests on a soft mode, and is very sensitive to the lattice and the temperature."]}}, "with_frozen_ions": {"method": "r²SCAN+rVV10, on 3×3 k-points with 0.026 eV of Fermi–Dirac smearing. A charged sheet over the film draws in 3×10¹² holes per cm², and the values come from a straight line through the potential's change in the film. The ions are frozen.", "program": "Our DFT code (PAW, 500 eV)", "known_error": "The inverse capacitance depends on the model by several m²/F. Two of CaF₂ on Si(111), with 20 and 30 Å of Si, differ by 3.2. Four of SiO₂ on Si(001), with different bonding, were nearly 5 apart in a trial, which missed our bar of 2.9. The permittivity's error is unknown here. In thicker, unstrained crystalline films on metals it was 5% too high on average.", "warnings": ["Some of these results are doubtful; see the notes after them."], "why_null": "The film is too thin or uneven for one permittivity, which varies by 5% in its middle.", "errors_from_the_lines_bend_and_any_leak_alone": {"permittivity": 0.2, "inverse_capacitance_m2_per_F": 1.0}, "electronic_permittivity": null, "inverse_interface_capacitance_m2_per_F": 7.5, "added_oxide_thickness_A": 2.6, "notes_on_the_results": {"warnings": ["The gate stack's results may be inaccurate because the permittivity varies by 4.8% near the middle of the film. Use a thicker film of one material."]}}, "structure": {"about": "As relaxed above.", "cell_in_the_plane_A": [[8.033, 0.0], [0.0, 8.033]], "symbols": "Ge Ge Ge Ge Ge Ge Ge Ge Ge Ge Ge Ge Ge Ge Ge Ge Ge Ge Ge Ge Ge Ge Ge Ge Ge Ge Ge Ge Ge Ge Ge Ge Ge Ge Ge Ge Ge Ge Ge Ge Ge Ge Ge Ge Ge Ge Ge Ge Ge Ge Ge Ge Ge Ge Ge Ge Ge Ge Ge Ge H H H H H H H H O O O O Sr Sr O O Sr Sr Sr O Sr O O O O O Zr Ti Zr Ti O O O O O O Sr Sr Sr Sr O O O O O O Zr Zr Zr Zr O O O O O O Sr Sr Sr Sr O O O O O O Zr Ti Zr Ti O O O O O Sr O Sr Sr Sr O O", "positions_A": "0.69 4.02 27.10; 0.69 -0.01 27.12; 3.34 0.01 27.12; 3.33 4.00 27.09; 0.15 6.03 25.73; 0.14 2.00 25.75; 3.87 6.03 25.75; 3.87 2.00 25.73; 2.02 6.03 24.17; 2.00 2.00 24.17; 6.03 6.03 24.47; 6.03 2.00 24.47; 2.01 4.01 22.81; 2.01 0.00 22.80; 6.03 0.00 23.02; 6.03 4.01 23.03; -0.05 4.02 21.51; -0.05 0.00 21.51; 4.07 0.00 21.51; 4.07 4.01 21.51; -0.04 6.02 20.10; -0.03 2.01 20.10; 4.05 6.02 20.10; 4.06 2.01 20.10; 2.01 6.02 18.73; 2.01 2.01 18.73; 6.02 6.02 18.66; 6.03 2.01 18.66; 2.01 4.02 17.31; 2.01 0.00 17.31; 6.03 0.00 17.26; 6.03 4.02 17.26; 0.01 4.02 15.88; 0.01 0.00 15.88; 4.01 0.00 15.88; 4.01 4.02 15.88; 0.01 6.03 14.47; 0.01 2.01 14.47; 4.01 6.03 14.47; 4.01 2.01 14.47; 2.01 6.03 13.06; 2.01 2.01 13.06; 6.03 6.03 13.07; 6.03 2.01 13.07; 2.01 4.02 11.65; 2.01 0.00 11.65; 6.03 0.00 11.66; 6.03 4.02 11.66; 0.00 4.02 10.26; 0.00 0.00 10.26; 4.02 0.00 10.26; 4.02 4.02 10.26; 0.00 6.03 8.85; 0.00 2.01 8.85; 4.02 6.03 8.85; 4.02 2.01 8.85; 2.01 6.02 7.47; 2.01 2.01 7.47; 6.02 6.02 7.47; 6.02 2.01 7.47; 2.01 4.83 6.50; 2.01 7.22 6.50; 2.01 3.21 6.50; 2.01 0.81 6.50; 6.02 4.83 6.50; 6.02 7.22 6.50; 6.02 0.81 6.50; 6.02 3.21 6.50; -0.36 4.05 28.52; -0.39 -0.04 28.52; 4.42 0.03 28.52; 4.39 3.98 28.51; 6.00 6.01 28.44; 6.06 2.02 28.53; 6.19 -1.75 43.09; 2.18 2.27 43.09; 0.09 -0.17 42.83; 4.09 3.86 42.83; 0.20 4.00 42.83; 1.81 5.90 42.94; 4.21 -0.03 42.83; 5.82 1.88 42.94; 6.32 3.95 41.21; 2.30 -0.06 41.22; -0.03 1.74 41.22; 3.99 5.76 41.22; 6.06 6.01 41.06; 6.07 2.00 41.07; 2.04 1.99 41.06; 2.06 6.02 41.06; 0.08 -1.75 40.84; 4.10 2.27 40.84; 1.78 4.07 40.84; 5.79 0.06 40.84; 6.30 2.15 39.02; 2.27 -1.86 39.04; -0.05 4.10 39.00; 7.97 0.09 39.01; 3.96 0.07 38.99; 3.94 4.11 39.00; 1.87 1.75 38.99; 5.88 5.77 38.98; 1.59 4.01 37.15; 5.60 0.00 37.10; 0.02 -1.56 37.15; 4.05 2.46 37.12; 6.05 6.02 36.92; 2.03 2.01 36.92; 6.06 2.01 36.93; 2.03 6.03 36.92; 0.03 1.55 36.70; 4.04 5.57 36.71; 6.51 4.01 36.69; 2.50 0.00 36.73; 6.22 -1.78 34.85; 2.21 2.25 34.88; 0.11 3.95 34.82; 0.11 -0.09 34.82; 4.12 3.94 34.82; 4.11 -0.09 34.83; 1.79 5.89 34.84; 5.83 1.86 34.78; 6.22 3.95 32.94; 2.19 -0.06 33.02; -0.03 1.85 33.00; 3.99 5.86 33.03; 6.06 6.01 32.79; 6.05 1.97 32.83; 2.06 2.00 32.81; 2.04 6.01 32.79; 0.08 -1.87 32.64; 4.12 2.16 32.63; 1.90 4.07 32.71; 5.90 0.06 32.63; 6.25 2.10 30.82; 0.03 3.94 31.01; 2.22 -1.89 30.94; 3.92 -0.01 30.99; 8.15 0.08 30.99; 3.94 4.10 30.99; 1.89 1.87 30.78; 5.84 5.87 30.71"}, "run_times": ["r²SCAN+rVV10 relaxation of the stack in our DFT code (142 atoms): 604 s on 16 vCPUs (AMD EPYC).", "r²SCAN+rVV10 gating of the stack with frozen ions in our DFT code (142 atoms): 632 s on 16 vCPUs (AMD EPYC).", "r²SCAN+rVV10 gating of the stack with relaxed ions in our DFT code (142 atoms): 4,391 s on 32 vCPUs (AMD EPYC)."]}